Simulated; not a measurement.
{"property": "segregation of a dopant, solute or vacancy to a planar fault", "host": "ZnO", "host_structure": "wurtzite", "fault": "I2 stacking fault on (0 0 0 1)", "guest": "interstitial Cu, at a charge of +1", "series": ["Interstitials at the I2 stacking fault on (0 0 0 1) in wurtzite ZnO"], "definition": "A segregation energy is that of the cell with the guest at a site, less that with it at the reference, 11.9 Å from the fault's middle. A negative one means that the fault binds the guest. The cell has a uniform background of opposite charge, and no free carriers. The record is for this charge alone, which needn't be the stable one. The fault is polar: in r²SCAN an electron's potential energy steps by −0.168 eV across it, as the height rises towards the cation face. So a positive guest lies 0.168 eV higher anywhere above the fault, until free carriers screen the step. Its energies are shifted to count from the crystal on the other side, with the repeated cell's own field taken out. Every method takes r²SCAN's step, so they agree more than they otherwise would.", "method": "r²SCAN, with plane waves and PAW, in a fixed periodic cell of 240 sites, in which the faults lie 26 Å apart and the guest 11.2 Å from its images. The learned potential PET-MAD, which knows no charge, relaxed 32 starts, in the empty spheres and bonds near the fault and far from it. r²SCAN relaxed every atom from 22 starts, among them the potential's lowest forms, shaken and without symmetry. The plane waves faded out smoothly about a cutoff of 540 eV, with Gaussian smearing of 0.01 eV, and energies are taken to zero width. The k-mesh was 2×2×1, shifted off Γ. The DFT code's search for lower electronic states ran on each final structure, and included magnetic ones. HSE06 and PBEsol repeated the main sites as single points on r²SCAN's structures, at 510 and 510 eV. The structures were scaled by 0.999 for PBEsol, which brings the pure host to that functional's own volume. There is no spin–orbit coupling, and no vibration or temperature. Neighbours are listed out to 2.40 Å, or to 1.22 times the nearest one's distance if that is more.", "known_errors": "No segregation energy has been checked against a measurement. Wider or longer cells moved ten guests' energies by 0.003 eV (3%) on average, and at most by 0.019. A search with about three times the starts, and harder shakes, changed one of 32 cases drawn at random by over 0.01 eV: an interstitial H, by 0.08. None of those guests had a lone pair.", "segregation_energy_on_the_lowest_site_found_in_the_fault's_own_layers_eV": {"r2SCAN": -0.18, "HSE06": -0.221, "PBEsol": -0.157}, "agreement": "The methods agree on the sign. They span 0.064, or 34% of their mean size.", "sites": [{"height_ang": -0.49, "segregation_energy_eV": {"r2SCAN": 0.035}, "r2SCAN": {"neighbours_ang": "2 O at 1.810, 1 Zn at 2.258", "bader_charge_e": 0.6, "gap_on_a_mesh_that_misses_the_band_edges_eV": 1.6}}, {"height_ang": 1.07, "segregation_energy_eV": {"r2SCAN": -0.003}, "r2SCAN": {"neighbours_ang": "2 O at 1.806, 1 Zn at 2.296", "bader_charge_e": 0.59, "gap_on_a_mesh_that_misses_the_band_edges_eV": 1.64}}, {"height_ang": -1.43, "segregation_energy_eV": {"r2SCAN": -0.18, "HSE06": -0.221, "PBEsol": -0.157}, "r2SCAN": {"neighbours_ang": "1 O at 1.796, 1 O at 1.831, 1 Zn at 2.278", "bader_charge_e": 0.59, "gap_on_a_mesh_that_misses_the_band_edges_eV": 1.7}}, {"height_ang": 2.04, "segregation_energy_eV": {"r2SCAN": 0.175}, "r2SCAN": {"neighbours_ang": "1 O at 1.807, 1 O at 1.848, 1 Zn at 2.240", "bader_charge_e": 0.6, "gap_on_a_mesh_that_misses_the_band_edges_eV": 1.57}}, {"height_ang": -3.04, "segregation_energy_eV": {"r2SCAN": 0.045}, "r2SCAN": {"neighbours_ang": "2 O at 1.806, 1 Zn at 2.274", "bader_charge_e": 0.59, "gap_on_a_mesh_that_misses_the_band_edges_eV": 1.6}}, {"height_ang": -3.51, "segregation_energy_eV": {"r2SCAN": 0.246}, "r2SCAN": {"neighbours_ang": "3 O at 1.996, 3 Zn at 2.419", "bader_charge_e": 0.56, "gap_on_a_mesh_that_misses_the_band_edges_eV": 1.29}}, {"height_ang": 4.31, "segregation_energy_eV": {"r2SCAN": 0.42}, "r2SCAN": {"neighbours_ang": "3 O at 1.998, 3 Zn at 2.423", "bader_charge_e": 0.56, "gap_on_a_mesh_that_misses_the_band_edges_eV": 1.36}}, {"height_ang": 4.75, "segregation_energy_eV": {"r2SCAN": 0.274}, "r2SCAN": {"neighbours_ang": "2 O at 1.810, 1 Zn at 2.248", "bader_charge_e": 0.6, "gap_on_a_mesh_that_misses_the_band_edges_eV": 1.58}}, {"height_ang": -10.95, "segregation_energy_eV": {"r2SCAN": 0.08}, "r2SCAN": {"neighbours_ang": "1 O at 1.802, 1 O at 1.850, 1 Zn at 2.260", "bader_charge_e": 0.59, "gap_on_a_mesh_that_misses_the_band_edges_eV": 1.71}}, {"height_ang": -11.35, "segregation_energy_eV": {"r2SCAN": 0.247}, "r2SCAN": {"neighbours_ang": "3 O at 1.999, 3 Zn at 2.423", "bader_charge_e": 0.56, "gap_on_a_mesh_that_misses_the_band_edges_eV": 1.36}}, {"height_ang": 11.56, "segregation_energy_eV": {"r2SCAN": 0.169}, "r2SCAN": {"neighbours_ang": "1 O at 1.788, 1 O at 1.827, 1 Zn at 2.266, 1 Zn at 2.399", "bader_charge_e": 0.58, "gap_on_a_mesh_that_misses_the_band_edges_eV": 1.65}}, {"height_ang": -11.92, "role": "the reference", "stands_at_eV": 0.0, "r2SCAN": {"neighbours_ang": "1 O at 1.788, 1 O at 1.827, 1 Zn at 2.266, 1 Zn at 2.399", "bader_charge_e": 0.58, "gap_on_a_mesh_that_misses_the_band_edges_eV": 1.7}}], "clean_fault_r2SCAN": {"energy_mJ_per_m2": 68.4, "expansion_along_the_normal_ang": 0.025, "volume_for_each_site_ang3": 11.82}, "perfect_crystal_r2SCAN": {"space_group": "P6_3mc (186)", "unstrained_cell_to_which_the_indices_refer": {"a_ang": 3.236, "b_ang": 3.236, "c_ang": 5.212, "alpha": 90.0, "beta": 90.0, "gamma": 120.0}, "bulk_modulus_at_fixed_shape_and_sites_GPa": 150, "unstrained_gap_eV": 1.26}, "structures_r2SCAN": {"about": "The atoms are those nearest the guest, in Å from it, with z along the fault's normal.", "cell_ang": [[9.707, -5.604, 0.0], [0.0, 11.208, 0.0], [-1.618, -0.934, 26.083]], "at_a_height_of_-1.43_ang": ["Cu 0.000 0.000 0.000", "O 0.000 -0.983 1.503", "O 0.000 0.917 -1.585", "Zn 0.000 -1.353 -1.833", "Zn 1.752 -0.065 1.901", "Zn -1.753 -0.065 1.900", "Zn 1.710 1.829 -0.884", "Zn -1.710 1.829 -0.884", "O 1.630 1.778 1.113", "O -1.631 1.778 1.113", "O -1.745 -2.072 -1.676", "O 1.744 -2.072 -1.676", "Zn 0.000 2.721 1.761", "Zn 0.000 -2.924 1.772", "Zn 3.226 -1.037 -0.876", "Zn -3.227 -1.037 -0.876", "O 3.251 -1.032 1.100", "O -3.251 -1.032 1.100"], "at_the_reference": ["Cu 0.000 0.000 0.000", "O -0.734 0.424 1.575", "O 0.851 -0.492 -1.540", "Zn -1.140 0.658 -1.845", "Zn 1.026 -0.593 2.086", "Zn 2.501 0.482 -0.801", "Zn 0.833 -2.408 -0.801", "O 2.478 0.427 1.191", "O 0.869 -2.360 1.191", "O -2.589 -0.536 -1.638", "O -0.831 2.510 -1.638", "Zn -2.440 -0.510 1.861", "Zn -0.779 2.367 1.861", "Zn -2.417 -2.330 -0.825", "Zn 0.810 3.258 -0.825", "O -2.396 -2.344 1.144", "O 0.832 3.247 1.145"]}, "run_times": ["r²SCAN relaxation of the perfect crystal, in the DFT code (4 atoms): 13 s on 8 vCPUs (AMD EPYC).", "r²SCAN relaxation of a fault, with single points of it and of the perfect crystal, in the DFT code, 2 runs (20 to 36 atoms): 61 to 100 s each on 16 vCPUs (AMD EPYC).", "a search of a guest's sites and forms on the learned potential PET-MAD (240 atoms): 468 s on 16 vCPUs (AMD EPYC).", "r²SCAN runs of the wide cell without a guest, in the DFT code, 2 runs (240 atoms): 33 to 207 s each on 16 vCPUs (AMD EPYC, Intel Xeon).", "r²SCAN relaxation and single point of a guest at one site, in the DFT code, 22 runs (241 atoms): 608 to 2,652 s each on 16 vCPUs (AMD EPYC, Intel Xeon).", "HSE06 single points on r²SCAN's structures, in the DFT code (241 atoms): 1,706 s on 32 vCPUs (AMD EPYC).", "PBEsol search for the perfect crystal's volume, in the DFT code (4 atoms): 4 s on 8 vCPUs (AMD EPYC).", "PBEsol single points on r²SCAN's structures, in the DFT code, 2 runs (241 atoms): 302 to 544 s each on 16 vCPUs (Intel Xeon)."]}